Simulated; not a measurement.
{"series": "On HfF₄(100) with one added HfF₄ unit, one Hf atom takes one NH₃ after another", "what_changes": "their number", "about": "These values are gathered from the members' own records, and the series may have further members that aren't given here. A pair of members is compared in the methods that have both. The methods disagree on it if two put it in opposite orders, each by more than any stated margin, and it's otherwise too close to tell if one is within that margin. Signs are counted likewise. A percentage is null where the mean size is within the margin. Agreement between methods doesn't show that they're right.", "quantities": [{"quantity": "the energy to take up the last ligand, in eV", "methods_and_checks": ["A model of a step in thermal atomic layer etching. Materials and reagents are varied systematically, so this pair needn't be a known or workable etch. Each value is the energy of its equation's right side less the left, so a large positive one is a very unfavourable step. What isn't in square brackets is a gas. Each gas is the one written molecule, though some would condense or form dimers, as those of Al and Ga do strongly. Plane-wave PAW DFT, with no zero-point terms. Learned potentials proposed the structures, r²SCAN+rVV10 converged them, and any other method is a single point on those. RPBE has no dispersion term, so can put a state that dispersion binds, as it does a large adsorbed molecule, far too high. This sort of step hasn't been checked against measurements on surfaces. With two or more ligands on the atom, one search alone can miss a far lower form. "], "members": [{"member": "1", "note": "[surface] + NH₃ → [Hf with 1 NH₃]. It starts from a rebuilt surface, 0.09 eV below the prepared one in r²SCAN+rVV10, in which the Hf atom has 6 F as neighbours. HSE06-D3(BJ), rev-vdW-DF2 and above all RPBE put the prepared surface below the rebuilt one, which shifts their values wherever only one side is rebuilt. With 1 NH₃, 1 of the surface's own F has gone to a new site, and that state's energy includes this, on which the methods can differ much.", "r²SCAN+rVV10": -1.65, "HSE06-D3(BJ)": -1.7, "rev-vdW-DF2": -1.59, "ωB97M-V": -1.57}, {"member": "2", "note": "[Hf with 1 NH₃] + NH₃ → [Hf with 2 NH₃]. It starts from a rebuilt surface, 0.09 eV below the prepared one in r²SCAN+rVV10, in which the Hf atom has 6 F as neighbours. HSE06-D3(BJ), rev-vdW-DF2 and above all RPBE put the prepared surface below the rebuilt one, which shifts their values wherever only one side is rebuilt. With 1 NH₃, 1 of the surface's own F has gone to a new site, and that state's energy includes this, on which the methods can differ much. With 2 NH₃, 1 of the surface's own F has gone to a new site, and that state's energy includes this, on which the methods can differ much.", "r²SCAN+rVV10": -1.62, "HSE06-D3(BJ)": -1.51, "rev-vdW-DF2": -1.45, "RPBE": -0.9, "ωB97M-V": -1.63}]}, {"quantity": "the energy for the atom to leave with its ligands, in eV", "methods_and_checks": ["A model of a step in thermal atomic layer etching. Materials and reagents are varied systematically, so this pair needn't be a known or workable etch. Each value is the energy of its equation's right side less the left, so a large positive one is a very unfavourable step. What isn't in square brackets is a gas. Each gas is the one written molecule, though some would condense or form dimers, as those of Al and Ga do strongly. Plane-wave PAW DFT, with no zero-point terms. Learned potentials proposed the structures, r²SCAN+rVV10 converged them, and any other method is a single point on those. RPBE has no dispersion term, so can put a state that dispersion binds, as it does a large adsorbed molecule, far too high. This sort of step hasn't been checked against measurements on surfaces. With two or more ligands on the atom, one search alone can miss a far lower form. "], "members": [{"member": "1", "note": "[Hf with 1 NH₃] → [vacancy] + HfF₄(NH₃). It starts from a rebuilt surface, 0.09 eV below the prepared one in r²SCAN+rVV10, in which the Hf atom has 6 F as neighbours. HSE06-D3(BJ), rev-vdW-DF2 and above all RPBE put the prepared surface below the rebuilt one, which shifts their values wherever only one side is rebuilt. With 1 NH₃, 1 of the surface's own F has gone to a new site, and that state's energy includes this, on which the methods can differ much.", "r²SCAN+rVV10": 2.74, "HSE06-D3(BJ)": 2.24, "rev-vdW-DF2": 1.87, "RPBE": -0.14, "ωB97M-V": 2.73}, {"member": "2", "note": "[Hf with 2 NH₃] → [vacancy] + HfF₄(NH₃)₂. It starts from a rebuilt surface, 0.09 eV below the prepared one in r²SCAN+rVV10, in which the Hf atom has 6 F as neighbours. HSE06-D3(BJ), rev-vdW-DF2 and above all RPBE put the prepared surface below the rebuilt one, which shifts their values wherever only one side is rebuilt. With 2 NH₃, 1 of the surface's own F has gone to a new site, and that state's energy includes this, on which the methods can differ much.", "r²SCAN+rVV10": 3.44, "HSE06-D3(BJ)": 2.92, "rev-vdW-DF2": 2.53, "RPBE": 0.26, "ωB97M-V": 3.44}], "agreement": {"margin": 0.03, "all methods but RPBE": {"on_each_member's_sign": {"agree": 2, "disagree": 0}, "on_each_pair's_order": {"agree": 1, "disagree": 0}}, "all methods": {"on_each_member's_sign": {"agree": 1, "disagree": 1}, "on_each_pair's_order": {"agree": 1, "disagree": 0}}, "HSE06-D3(BJ) against r²SCAN+rVV10": {"on_each_member's_sign": {"agree": 2, "disagree": 0}, "on_each_pair's_order": {"agree": 1, "disagree": 0}, "mean_absolute_difference_as_percent_of_the_mean_size": 16.5, "mean_absolute_difference_in_changes_between_members_as_percent_of_their_mean_size": 2.9}, "rev-vdW-DF2 against r²SCAN+rVV10": {"on_each_member's_sign": {"agree": 2, "disagree": 0}, "on_each_pair's_order": {"agree": 1, "disagree": 0}, "mean_difference": -0.89, "mean_absolute_difference_as_percent_of_the_mean_size": 28.8, "mean_absolute_difference_in_changes_between_members_as_percent_of_their_mean_size": 5.7}, "ωB97M-V against r²SCAN+rVV10": {"on_each_member's_sign": {"agree": 2, "disagree": 0}, "on_each_pair's_order": {"agree": 1, "disagree": 0}, "mean_difference": -0.005, "mean_absolute_difference_as_percent_of_the_mean_size": 0.2, "mean_absolute_difference_in_changes_between_members_as_percent_of_their_mean_size": 1.4}, "RPBE against r²SCAN+rVV10": {"on_each_member's_sign": {"agree": 1, "disagree": 1}, "on_each_pair's_order": {"agree": 1, "disagree": 0}, "mean_difference": -3.03, "mean_absolute_difference_as_percent_of_the_mean_size": 98.1, "mean_absolute_difference_in_changes_between_members_as_percent_of_their_mean_size": 42.9}}}, {"quantity": "the energy of the whole removal from this site, in eV", "methods_and_checks": ["A model of a step in thermal atomic layer etching. Materials and reagents are varied systematically, so this pair needn't be a known or workable etch. Each value is the energy of its equation's right side less the left, so a large positive one is a very unfavourable step. What isn't in square brackets is a gas. Each gas is the one written molecule, though some would condense or form dimers, as those of Al and Ga do strongly. Plane-wave PAW DFT, with no zero-point terms. Learned potentials proposed the structures, r²SCAN+rVV10 converged them, and any other method is a single point on those. RPBE has no dispersion term, so can put a state that dispersion binds, as it does a large adsorbed molecule, far too high. This sort of step hasn't been checked against measurements on surfaces. With two or more ligands on the atom, one search alone can miss a far lower form. "], "members": [{"member": "1", "note": "[surface] + NH₃ → [vacancy] + HfF₄(NH₃). It starts from a rebuilt surface, 0.09 eV below the prepared one in r²SCAN+rVV10, in which the Hf atom has 6 F as neighbours. HSE06-D3(BJ), rev-vdW-DF2 and above all RPBE put the prepared surface below the rebuilt one, which shifts their values wherever only one side is rebuilt.", "r²SCAN+rVV10": 1.09, "ωB97M-V": 1.16}, {"member": "2", "note": "[surface] + 2 NH₃ → [vacancy] + HfF₄(NH₃)₂. It starts from a rebuilt surface, 0.09 eV below the prepared one in r²SCAN+rVV10, in which the Hf atom has 6 F as neighbours. HSE06-D3(BJ), rev-vdW-DF2 and above all RPBE put the prepared surface below the rebuilt one, which shifts their values wherever only one side is rebuilt.", "r²SCAN+rVV10": 0.17, "ωB97M-V": 0.24}]}, {"quantity": "the energy of the whole removal from the bulk crystal, in eV", "methods_and_checks": ["A model of a step in thermal atomic layer etching. Materials and reagents are varied systematically, so this pair needn't be a known or workable etch. Each value is the energy of its equation's right side less the left, so a large positive one is a very unfavourable step. What isn't in square brackets is a gas. Each gas is the one written molecule, though some would condense or form dimers, as those of Al and Ga do strongly. Plane-wave PAW DFT, with no zero-point terms. Learned potentials proposed the structures, r²SCAN+rVV10 converged them, and any other method is a single point on those. RPBE has no dispersion term, so can put a state that dispersion binds, as it does a large adsorbed molecule, far too high. This sort of step hasn't been checked against measurements on surfaces. With two or more ligands on the atom, one search alone can miss a far lower form. "], "members": [{"member": "1", "note": "[Hf's share of the crystal] + NH₃ → HfF₄(NH₃).", "r²SCAN+rVV10": 1.6, "HSE06-D3(BJ)": 1.32, "rev-vdW-DF2": 0.99, "RPBE": -0.25, "ωB97M-V": 1.66}, {"member": "2", "note": "[Hf's share of the crystal] + 2 NH₃ → HfF₄(NH₃)₂.", "r²SCAN+rVV10": 0.68, "HSE06-D3(BJ)": 0.48, "rev-vdW-DF2": 0.2, "RPBE": -0.76, "ωB97M-V": 0.75}], "agreement": {"margin": 0.03, "all methods but RPBE": {"on_each_member's_sign": {"agree": 2, "disagree": 0}, "on_each_pair's_order": {"agree": 1, "disagree": 0}}, "all methods": {"on_each_member's_sign": {"agree": 0, "disagree": 2}, "on_each_pair's_order": {"agree": 1, "disagree": 0}}, "HSE06-D3(BJ) against r²SCAN+rVV10": {"on_each_member's_sign": {"agree": 2, "disagree": 0}, "on_each_pair's_order": {"agree": 1, "disagree": 0}, "mean_difference": -0.24, "mean_absolute_difference_as_percent_of_the_mean_size": 21.1, "mean_absolute_difference_in_changes_between_members_as_percent_of_their_mean_size": 8.7}, "rev-vdW-DF2 against r²SCAN+rVV10": {"on_each_member's_sign": {"agree": 2, "disagree": 0}, "on_each_pair's_order": {"agree": 1, "disagree": 0}, "mean_difference": -0.545, "mean_absolute_difference_as_percent_of_the_mean_size": 47.8, "mean_absolute_difference_in_changes_between_members_as_percent_of_their_mean_size": 14.1}, "ωB97M-V against r²SCAN+rVV10": {"on_each_member's_sign": {"agree": 2, "disagree": 0}, "on_each_pair's_order": {"agree": 1, "disagree": 0}, "mean_difference": 0.065, "mean_absolute_difference_as_percent_of_the_mean_size": 5.7, "mean_absolute_difference_in_changes_between_members_as_percent_of_their_mean_size": 1.1}, "RPBE against r²SCAN+rVV10": {"on_each_member's_sign": {"agree": 0, "disagree": 2}, "on_each_pair's_order": {"agree": 1, "disagree": 0}, "mean_difference": -1.65, "mean_absolute_difference_as_percent_of_the_mean_size": 144.3, "mean_absolute_difference_in_changes_between_members_as_percent_of_their_mean_size": 44.6}}}]}